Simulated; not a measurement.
{"material": "P6₃/mmc La(0001) on P6/mmm Li₃N(10-10)", "family": "metals on semiconductors and insulators", "design": {"substrate": "Li3N", "film": "La", "fit": 1}, "method": "One abrupt interface between two stoichiometric slabs in vacuum, at 0 K, with the film strained to the substrate. Indices are on the axes of each space group's standard setting. Each crystal was relaxed beforehand in r²SCAN+rVV10 in VASP. The learned potential PET-MAD ranked its faces and endings, and with D3 chose the arrangement, and but for magnetic metals and some other magnets set the film's thinning and inner displacements and each slab's far face, which DFT holds as they are. r²SCAN+rVV10 in our DFT code (PAW, 480 eV, dipole correction) relaxed up to 6 Å on each side of the interface, and the same atoms of each slab alone, for up to three pairs of endings. The values are those of the pair with the highest work of separation less the cost of its two cuts, which is the potential's less what the bare slabs gain in DFT. Band edges are those of the unstrained bulk crystals in HSE06, plus any spin–orbit shift from r²SCAN in VASP, lined up by the atoms' potentials in each slab's middle, and followed to the interface along any field there.", "check_against_measurements": {"summary": "The barriers were compared with published measurements on 249 pairs, whatever face was measured and with a pair's two barriers related by its measured gap, and were 0.45 eV off for electrons and 0.53 for holes (root mean square), with the largest misses on wide gaps. Their differences between two substrates under one metal beat predicting none, though for electrons only narrowly without the gaps of over 5 eV, but those between two metals on one substrate didn't: they were 0.44 eV off against 0.38, though 70% of those measured at 0.2 eV or more had the right sign. The works were compared with those of 62 pairs, mostly from liquid drops on ceramics or glass and then raised by 28% (the median by which the solid metals' calculated surface energies exceed their liquids' measured surface tensions), and were 0.76 J/m² too high on average, most of all on nitrides, SiC and diamond, and their differences were worse than predicting none (1.04 against 0.54 J/m²). The dipole is unchecked. Where two metals' barriers were calculated to differ by 0.65 eV or more, the measured difference was typically a third of that, so a ranking of metals is the calculation's, and may not hold in real contacts. The 25 electron barriers that were calculated at 0.6 eV or less, with 1.5 eV or more for holes, were 0.5 eV too low on average. About a fifth of the library was added after this comparison: most of its magnets, ordered alloys and semimetals, every crystal of over 24 atoms, and those with Pr, Nd or a noble gas. Eleven electron barriers with those metals, seven of them Cr's, were then 0.77 eV off, or 0.43 without Cr on BN, which was 2.2 eV too low. Three more were stopped unfinished.", "properties": {"electron barrier": {"bar": "missed, with an error in a change of substrate of 0.63 eV, against a bar of 0.40 and 1.31 for predicting no change", "least_change_taken_as_resolved": "0.65 eV"}, "hole barrier": {"bar": "missed, with an error in a change of substrate of 0.80 eV, against a bar of 0.40 and 1.71 for predicting no change", "least_change_taken_as_resolved": "0.8 eV"}}, "failed": {"a barrier's change between two metals on one substrate": "an error of 0.44 eV, against a bar of 0.40 and 0.38 for predicting no change", "work of separation": "an error in a change of 1.04 J/m², against a bar of 0.45 and 0.54 for predicting no change"}}, "known_limit": "Against measurements of liquid metals on crystals with a gap, this method's works of separation did worse than predicting no change. They are those of ideal, clean faces, and can be many times the measured ones, above all on diamond, SiC and nitrides.", "warnings": ["Nothing tests how far the two crystals would react in time, or whether this interface could be grown. Other faces, endings or oxygen contents can give very different values."], "caution": "Some of these results are doubtful; see the notes after them.", "substrate": {"formula": "Li3N", "space_group": "P6/mmm", "lattice_lengths_A": [3.611, 3.611, 3.853], "face": "(10-10)", "cells_in_the_ending": 1, "outer_planes_before_relaxing": "Li, LiN at 1.0 Å, Li at 2.1 Å", "on_the_relaxed_bare_face": "each element's outermost atom lies at a depth of 0.0 Å for Li and 1.0 Å for N", "hse06_gap_eV": 2.01, "r2scan_rvv10_gap_without_spin_orbit_coupling_eV": 1.44, "spin_orbit_coupling_included": false, "bare_ionisation_energy_eV": 3.34, "bare_electron_affinity_eV": 1.33}, "film": {"formula": "La", "space_group": "P6_3/mmc", "lattice_lengths_A": [3.75, 3.75, 11.956], "face": "(0001)", "cells_in_the_ending": 1, "outer_planes_before_relaxing": "La, La at 3.0 Å", "note": "The lattice lengths are the unstrained crystal's, and the bare levels the strained film's.", "bare_work_function_eV": 3.4}, "fit": "6 cells of La(0001) on 5 of Li₃N(10-10), with [11-20] along [1-210], in 69.6 Å² and 184 atoms; the film is strained by −1.1% and −3.7% in the plane and +3.4% along its normal", "values": {"electron_barrier_eV": -0.12, "hole_barrier_eV": 2.13, "work_of_separation_J_per_m2": 0.68, "shortest_distance_across_A": 2.49, "interface_dipole_eV": 2.19}, "standard_errors": {"electron_barrier_eV": 0.2, "hole_barrier_eV": 0.2, "interface_dipole_eV": 0.2}, "definitions": {"electron_barrier_eV": "The substrate's conduction edge less the Fermi level.", "hole_barrier_eV": "The Fermi level less the substrate's valence edge.", "work_of_separation_J_per_m2": "The energy to part the interface into two relaxed slabs, with the film still strained.", "shortest_distance_across_A": "The shortest distance between an atom of the substrate and one of the film.", "interface_dipole_eV": "How far joining raises the film's levels against the substrate's, from where a common vacuum level puts them.", "standard_errors": "Rough allowances for tied endings, a field in a slab, charge in r²SCAN's bands or a semimetal's gap on the k-mesh. They aren't statistical, and leave out the method's own error."}, "search": ["the learned potential PET-MAD, with D3's dispersion, relaxed 32 placings, and has a work of separation of 1.16 J/m² for this one", "Li₃N ends, before relaxing and in one cell of its face, in Li, LiN at 1.0 Å, Li at 2.1 Å", "La ends, before relaxing and in one cell of its face, in La, La at 3.0 Å"], "other_endings": [], "bonding": "shortest distance across 2.49 Å (La–N, the film's atom first); contacts within 1.17 times their covalent radii and 0.7 Å of both atoms' shortest: La–N 5.8 per nm² at 2.49–2.65 Å, La–Li 30.2 per nm² at 2.74–3.61 Å", "structure": {"cell_A": [[3.611, 0.0, 0.0], [0.0, 19.266, 0.0], [0.0, 0.0, 48.0]], "symbols": "Li Li N Li Li Li N Li Li Li N Li Li Li N Li Li Li N Li Li Li N Li Li Li N Li Li Li N Li Li Li N Li Li Li N Li Li Li N Li Li Li N Li Li Li N Li Li Li N Li Li Li N Li Li Li N Li Li Li N Li Li Li N Li Li Li N Li Li Li N Li Li Li N Li Li Li N Li Li Li N Li Li Li N Li Li Li N Li Li Li N Li Li Li N Li Li Li N Li Li Li N Li Li Li N Li Li Li N Li Li Li N Li Li Li N Li Li Li N Li Li Li N Li Li Li N Li Li Li N Li Li Li N Li Li Li N Li Li Li N Li La La La La La La La La La La La La La La La La La La La La La La La La", "substrate_atoms": 160, "positions_from_the_learned_potential_A": [[0.0, 1.92, 6.85], [1.81, 19.27, 7.85], [1.8, 1.92, 7.91], [3.61, 1.92, 8.94], [1.8, 1.93, 9.97], [0.0, 0.0, 11.01], [3.61, 1.93, 11.01], [1.81, 1.93, 12.03], [0.0, 1.93, 13.08], [1.81, 0.0, 14.12], [1.81, 1.93, 14.12], [3.61, 1.93, 15.16], [1.81, 1.93, 16.2], [0.0, 0.0, 17.24], [0.0, 1.93, 17.24], [1.81, 1.93, 18.29], [0.0, 1.93, 19.33], [1.81, 0.0, 20.37], [1.81, 1.93, 20.37], [3.61, 1.93, 21.41], [1.81, 1.93, 22.46], [0.0, 0.0, 23.5], [0.0, 1.93, 23.5], [1.81, 1.93, 24.54], [0.0, 1.93, 25.58], [1.83, 19.24, 26.57], [1.83, 1.9, 26.6], [0.03, 1.59, 27.66], [1.76, 2.52, 28.46], [0.31, 19.1, 29.59], [0.34, 1.83, 29.72], [2.19, 1.27, 30.12], [0.0, 5.78, 6.85], [1.81, 3.85, 7.85], [1.8, 5.78, 7.91], [3.61, 5.78, 8.94], [1.8, 5.78, 9.97], [0.0, 3.85, 11.01], [3.61, 5.78, 11.01], [1.81, 5.78, 12.03], [0.0, 5.78, 13.08], [1.81, 3.85, 14.12], [1.81, 5.78, 14.12], [3.61, 5.78, 15.16], [1.81, 5.78, 16.2], [0.0, 3.85, 17.24], [0.0, 5.78, 17.24], [1.81, 5.78, 18.29], [0.0, 5.78, 19.33], [1.81, 3.85, 20.37], [1.81, 5.78, 20.37], [3.61, 5.78, 21.41], [1.81, 5.78, 22.46], [0.0, 3.85, 23.5], [0.0, 5.78, 23.5], [1.81, 5.78, 24.54], [0.0, 5.78, 25.58], [1.8, 3.81, 26.38], [1.77, 5.72, 26.64], [3.55, 5.31, 27.64], [1.74, 5.96, 28.59], [3.55, 3.81, 29.9], [3.49, 5.87, 29.72], [1.65, 5.44, 30.57], [0.0, 9.63, 6.85], [1.81, 7.71, 7.85], [1.8, 9.63, 7.91], [3.61, 9.63, 8.94], [1.8, 9.63, 9.97], [0.0, 7.71, 11.01], [3.61, 9.63, 11.01], [1.81, 9.63, 12.03], [0.0, 9.63, 13.08], [1.81, 7.71, 14.12], [1.81, 9.63, 14.12], [3.61, 9.63, 15.16], [1.81, 9.63, 16.2], [0.0, 7.71, 17.24], [0.0, 9.63, 17.24], [1.81, 9.63, 18.29], [0.0, 9.63, 19.33], [1.81, 7.71, 20.37], [1.81, 9.63, 20.37], [3.61, 9.63, 21.41], [1.81, 9.63, 22.46], [0.0, 7.71, 23.5], [0.0, 9.63, 23.5], [1.81, 9.63, 24.54], [0.0, 9.63, 25.58], [1.78, 7.67, 26.48], [1.79, 9.61, 26.67], [3.57, 9.83, 27.61], [1.77, 9.43, 28.68], [3.53, 7.64, 28.8], [3.56, 9.45, 29.75], [1.73, 9.88, 30.72], [0.0, 13.48, 6.85], [1.81, 11.56, 7.85], [1.8, 13.48, 7.91], [3.61, 13.48, 8.94], [1.8, 13.49, 9.97], [0.0, 11.56, 11.01], [3.61, 13.49, 11.01], [1.81, 13.49, 12.03], [0.0, 13.49, 13.08], [1.81, 11.56, 14.12], [1.81, 13.49, 14.12], [3.61, 13.49, 15.16], [1.81, 13.49, 16.2], [0.0, 11.56, 17.24], [0.0, 13.49, 17.24], [1.81, 13.49, 18.29], [0.0, 13.49, 19.33], [1.81, 11.56, 20.37], [1.81, 13.49, 20.37], [3.61, 13.49, 21.41], [1.81, 13.49, 22.46], [0.0, 11.56, 23.5], [0.0, 13.49, 23.5], [1.81, 13.49, 24.54], [0.0, 13.49, 25.58], [1.79, 11.54, 26.57], [1.8, 13.45, 26.65], [3.6, 13.26, 27.62], [1.79, 13.6, 28.64], [3.6, 11.45, 29.59], [0.0, 13.4, 29.78], [1.81, 13.03, 30.58], [0.0, 17.33, 6.85], [1.81, 15.41, 7.85], [1.8, 17.34, 7.91], [3.61, 17.34, 8.94], [1.8, 17.34, 9.97], [0.0, 15.41, 11.01], [3.61, 17.34, 11.01], [1.81, 17.34, 12.03], [0.0, 17.34, 13.08], [1.81, 15.41, 14.12], [1.81, 17.34, 14.12], [3.61, 17.34, 15.16], [1.81, 17.34, 16.2], [0.0, 15.41, 17.24], [0.0, 17.34, 17.24], [1.81, 17.34, 18.29], [0.0, 17.34, 19.33], [1.81, 15.41, 20.37], [1.81, 17.34, 20.37], [3.61, 17.34, 21.41], [1.81, 17.34, 22.46], [0.0, 15.41, 23.5], [0.0, 17.34, 23.5], [1.81, 17.34, 24.54], [0.0, 17.34, 25.58], [1.81, 15.38, 26.57], [1.83, 17.31, 26.67], [0.04, 17.17, 27.62], [1.87, 17.44, 28.68], [3.57, 15.31, 29.43], [3.6, 17.2, 29.83], [1.75, 16.75, 30.65], [0.13, 18.91, 41.15], [0.14, 1.79, 38.27], [2.49, 0.05, 35.12], [0.76, 2.06, 32.26], [1.94, 15.7, 41.15], [1.95, 17.84, 38.27], [1.18, 16.19, 34.83], [3.37, 18.23, 32.39], [0.13, 12.49, 41.15], [0.14, 14.63, 38.27], [2.3, 12.97, 35.23], [0.18, 14.56, 32.26], [1.94, 9.28, 41.15], [1.95, 11.42, 38.27], [1.13, 9.65, 34.93], [3.38, 11.5, 32.77], [0.13, 6.07, 41.15], [0.14, 8.21, 38.27], [2.2, 6.67, 35.3], [3.59, 7.72, 31.57], [1.94, 2.86, 41.15], [1.95, 5.0, 38.27], [0.85, 3.31, 35.44], [3.18, 4.98, 33.01]], "relaxed_positions_A": [[0.0, 1.92, 6.85], [1.81, 19.27, 7.85], [1.8, 1.92, 7.91], [3.61, 1.92, 8.94], [1.8, 1.93, 9.97], [0.0, 0.0, 11.01], [3.61, 1.93, 11.01], [1.81, 1.93, 12.03], [0.0, 1.93, 13.08], [1.81, 0.0, 14.12], [1.81, 1.93, 14.12], [3.61, 1.93, 15.16], [1.81, 1.93, 16.2], [0.0, 0.0, 17.24], [0.0, 1.93, 17.24], [1.81, 1.93, 18.29], [0.0, 1.93, 19.33], [1.81, 0.0, 20.37], [1.81, 1.93, 20.37], [3.61, 1.93, 21.41], [1.81, 1.93, 22.46], [0.0, 0.0, 23.5], [0.0, 1.93, 23.5], [1.81, 1.93, 24.54], [0.0, 1.93, 25.58], [1.83, 19.25, 26.58], [1.83, 1.91, 26.59], [0.06, 1.56, 27.74], [1.8, 2.53, 28.52], [0.23, 19.06, 29.96], [0.3, 1.87, 29.74], [2.14, 1.31, 30.19], [0.0, 5.78, 6.85], [1.81, 3.85, 7.85], [1.8, 5.78, 7.91], [3.61, 5.78, 8.94], [1.8, 5.78, 9.97], [0.0, 3.85, 11.01], [3.61, 5.78, 11.01], [1.81, 5.78, 12.03], [0.0, 5.78, 13.08], [1.81, 3.85, 14.12], [1.81, 5.78, 14.12], [3.61, 5.78, 15.16], [1.81, 5.78, 16.2], [0.0, 3.85, 17.24], [0.0, 5.78, 17.24], [1.81, 5.78, 18.29], [0.0, 5.78, 19.33], [1.81, 3.85, 20.37], [1.81, 5.78, 20.37], [3.61, 5.78, 21.41], [1.81, 5.78, 22.46], [0.0, 3.85, 23.5], [0.0, 5.78, 23.5], [1.81, 5.78, 24.54], [0.0, 5.78, 25.58], [1.8, 3.81, 26.39], [1.79, 5.72, 26.61], [3.58, 5.27, 27.66], [1.78, 5.91, 28.65], [3.58, 3.8, 30.04], [3.56, 5.84, 29.64], [1.7, 5.31, 30.69], [0.0, 9.63, 6.85], [1.81, 7.71, 7.85], [1.8, 9.63, 7.91], [3.61, 9.63, 8.94], [1.8, 9.63, 9.97], [0.0, 7.71, 11.01], [3.61, 9.63, 11.01], [1.81, 9.63, 12.03], [0.0, 9.63, 13.08], [1.81, 7.71, 14.12], [1.81, 9.63, 14.12], [3.61, 9.63, 15.16], [1.81, 9.63, 16.2], [0.0, 7.71, 17.24], [0.0, 9.63, 17.24], [1.81, 9.63, 18.29], [0.0, 9.63, 19.33], [1.81, 7.71, 20.37], [1.81, 9.63, 20.37], [3.61, 9.63, 21.41], [1.81, 9.63, 22.46], [0.0, 7.71, 23.5], [0.0, 9.63, 23.5], [1.81, 9.63, 24.54], [0.0, 9.63, 25.58], [1.79, 7.67, 26.47], [1.8, 9.61, 26.61], [3.6, 9.86, 27.64], [1.79, 9.34, 28.63], [3.58, 7.57, 28.67], [3.59, 9.31, 29.62], [1.76, 9.81, 30.67], [0.0, 13.48, 6.85], [1.81, 11.56, 7.85], [1.8, 13.48, 7.91], [3.61, 13.48, 8.94], [1.8, 13.49, 9.97], [0.0, 11.56, 11.01], [3.61, 13.49, 11.01], [1.81, 13.49, 12.03], [0.0, 13.49, 13.08], [1.81, 11.56, 14.12], [1.81, 13.49, 14.12], [3.61, 13.49, 15.16], [1.81, 13.49, 16.2], [0.0, 11.56, 17.24], [0.0, 13.49, 17.24], [1.81, 13.49, 18.29], [0.0, 13.49, 19.33], [1.81, 11.56, 20.37], [1.81, 13.49, 20.37], [3.61, 13.49, 21.41], [1.81, 13.49, 22.46], [0.0, 11.56, 23.5], [0.0, 13.49, 23.5], [1.81, 13.49, 24.54], [0.0, 13.49, 25.58], [1.8, 11.55, 26.62], [1.8, 13.45, 26.67], [3.6, 13.28, 27.7], [1.79, 13.6, 28.83], [3.62, 11.37, 29.88], [0.01, 13.42, 29.89], [1.85, 12.73, 30.77], [0.0, 17.33, 6.85], [1.81, 15.41, 7.85], [1.8, 17.34, 7.91], [3.61, 17.34, 8.94], [1.8, 17.34, 9.97], [0.0, 15.41, 11.01], [3.61, 17.34, 11.01], [1.81, 17.34, 12.03], [0.0, 17.34, 13.08], [1.81, 15.41, 14.12], [1.81, 17.34, 14.12], [3.61, 17.34, 15.16], [1.81, 17.34, 16.2], [0.0, 15.41, 17.24], [0.0, 17.34, 17.24], [1.81, 17.34, 18.29], [0.0, 17.34, 19.33], [1.81, 15.41, 20.37], [1.81, 17.34, 20.37], [3.61, 17.34, 21.41], [1.81, 17.34, 22.46], [0.0, 15.41, 23.5], [0.0, 17.34, 23.5], [1.81, 17.34, 24.54], [0.0, 17.34, 25.58], [1.8, 15.39, 26.65], [1.8, 17.33, 26.59], [-0.01, 17.27, 27.63], [1.81, 17.42, 28.65], [3.54, 15.34, 29.48], [3.56, 17.2, 29.65], [1.69, 16.96, 30.67], [0.63, 18.55, 41.77], [0.65, 1.43, 38.9], [2.46, 0.43, 35.71], [0.61, 1.94, 32.38], [2.44, 15.34, 41.77], [2.45, 17.48, 38.9], [0.85, 16.29, 35.59], [3.09, 18.15, 32.96], [0.63, 12.13, 41.77], [0.65, 14.27, 38.9], [2.17, 13.16, 35.64], [0.12, 14.41, 32.26], [2.44, 8.92, 41.77], [2.45, 11.06, 38.9], [0.79, 9.97, 36.1], [3.47, 10.71, 33.36], [0.63, 5.71, 41.77], [0.65, 7.85, 38.9], [2.19, 7.1, 35.62], [3.58, 7.6, 31.42], [2.44, 2.5, 41.77], [2.45, 4.64, 38.9], [0.83, 3.59, 36.02], [3.08, 4.86, 33.46]], "largest_force_eV_per_A": 0.067}, "notes_on_the_results": {"warnings": ["The Fermi level has reached r²SCAN's own conduction band, whose carriers hold it back, so the barriers are less sure. The edges are read just behind the relaxed atoms.", "A negative barrier's size isn't reliable, since the edges were corrected after the charge had settled, and the k-mesh misses the band's extremum. It means that there is little or no barrier, and that the other is about the gap.", "The joined cell has rearranged, moving an atom of La in La by 1.4 Å, and another search could end elsewhere.", "In the joined cell, through much of the slab of La, some distances between neighbours have changed by about 0.3 Å beyond any strain, so it may no longer have the structure that is named."]}, "run_times": ["structure search with the learned potential PET-MAD and D3 (184 atoms): 493 s on 16 vCPUs (AMD EPYC).", "r²SCAN+rVV10 potentials and edges of a bulk crystal in our DFT code (4 atoms): 4 s on 16 vCPUs (AMD EPYC).", "HSE06 band edges of a bulk crystal in our DFT code (4 atoms): 6 s on 16 vCPUs (AMD EPYC).", "r²SCAN+rVV10 relaxation of a slab in our DFT code, 3 runs (24 to 184 atoms): 560 to 4,034 s each on 16 vCPUs (Intel Xeon).", "r²SCAN+rVV10 single point of a slab in our DFT code, 2 runs (24 to 184 atoms): 138 to 1,817 s each on 16 vCPUs (Intel Xeon).", "r²SCAN+rVV10 relaxation of a slab in our DFT code (160 atoms): 289 s on 16 vCPUs (Intel Xeon).", "r²SCAN+rVV10 single point of a slab in our DFT code (160 atoms): 218 s on 16 vCPUs (Intel Xeon)."]}